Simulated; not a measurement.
{"series": "incorporation of an adatom, as the face changes (dopant: Si; its sublattice: cation sites; crystal: GaN; cover: none)", "what_changes": "the face", "about": "These values are gathered from the members' own records, and the series may have further members that aren't given here. A pair of members is compared in the methods that have both. The methods disagree on it if two put it in opposite orders, each by more than any stated margin, and it's otherwise too close to tell if one is within that margin. Signs are counted likewise. A percentage is null where the mean size is within the margin. Agreement between methods doesn't show that they're right.", "quantities": [{"quantity": "the incorporation energy, in eV", "methods_and_checks": ["Plane-wave PAW DFT on slabs in the DFT code, with no zero-point terms. A learned potential proposed the structures, r²SCAN+rVV10 converged them, and any other method is a single point on those. This sort of energy hasn't been checked against measurements. RPBE has no dispersion term, so can put a state that dispersion binds, as it does a large adsorbed molecule, far too high. The methods' agreement is therefore also counted without it."], "members": [{"member": "(10-10)", "r²SCAN+rVV10": -1.49, "HSE06-D3(BJ)": -1.62, "rev-vdW-DF2": -1.67, "RPBE": -1.75}, {"member": "(11-20)", "r²SCAN+rVV10": -2.15, "HSE06-D3(BJ)": -2.15, "rev-vdW-DF2": -2.1, "RPBE": -2.05, "ωB97M-V": -2.27}], "agreement": {"margin": 0.03, "all methods but RPBE": {"on_each_member's_sign": {"agree": 2, "disagree": 0}, "on_each_pair's_order": {"agree": 1, "disagree": 0}}, "all methods": {"on_each_member's_sign": {"agree": 2, "disagree": 0}, "on_each_pair's_order": {"agree": 1, "disagree": 0}}, "HSE06-D3(BJ) against r²SCAN+rVV10": {"on_each_member's_sign": {"agree": 2, "disagree": 0}, "on_each_pair's_order": {"agree": 1, "disagree": 0}, "mean_difference": -0.065, "mean_absolute_difference_as_percent_of_the_mean_size": 3.6, "mean_absolute_difference_in_changes_between_members_as_percent_of_their_mean_size": 19.7}, "rev-vdW-DF2 against r²SCAN+rVV10": {"on_each_member's_sign": {"agree": 2, "disagree": 0}, "on_each_pair's_order": {"agree": 1, "disagree": 0}, "mean_difference": -0.065, "mean_absolute_difference_as_percent_of_the_mean_size": 6.3, "mean_absolute_difference_in_changes_between_members_as_percent_of_their_mean_size": 34.8}, "RPBE against r²SCAN+rVV10": {"on_each_member's_sign": {"agree": 2, "disagree": 0}, "on_each_pair's_order": {"agree": 1, "disagree": 0}, "mean_difference": -0.08, "mean_absolute_difference_as_percent_of_the_mean_size": 9.9, "mean_absolute_difference_in_changes_between_members_as_percent_of_their_mean_size": 54.5}}}]}